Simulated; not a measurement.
{"formula": "NaBi6O4(AsO4)4", "space_group": "P-1", "property": "Bader charges", "method": {"name": "r²SCAN, with Bader's analysis of the density", "program": "our DFT code", "known_error": "In our tests on over 100 crystals, our DFT code's and VASP's mean charges of an element differed by 0.01 e in the median, and by about 0.3 e at most, in perchlorates, where our DFT code's match a calculation with all the electrons."}, "notes": ["Sites are numbered by element in the order of the structure's list, and are given only where an element's atoms differ by 0.05 e or more.", "A Bader charge is not an oxidation state: in a salt it's usually smaller, and in an alloy it also counts how the atoms share the space.", "Our own script averages the atoms' charges, and gives any maximum of the density on a bond between two like atoms of a non-metal or metalloid to those atoms.", "Electrons between the atoms, as in an electride, count as an atom's unless the density has a maximum there.", "The values leave out spin–orbit coupling.", "The remaining notes are on the crystal's structure and ground state.", "Without a U, r²SCAN can turn an insulating oxide or halide with moments into a metal.", "r²SCAN can give a metal moments that are too large, or that the real one lacks, and can choose the wrong order."], "caution": "The crystal's structure or ground state is in some doubt; see the notes after the results.", "structure": {"cell": {"a": 6.965, "b": 7.744, "c": 9.499, "alpha": 106.08, "beta": 94.19, "gamma": 112.89}, "sites": [["Na", "1a", 0, 0, 0], ["Bi", "2i", 0.1914, 0.7088, 0.6725], ["Bi", "2i", 0.3468, 0.137, 0.5192], ["Bi", "2i", 0.4252, 0.784, 0.0666], ["As", "2i", 0.0484, 0.2631, 0.7662], ["As", "2i", 0.3364, 0.3873, 0.2539], ["O", "2i", 0.0638, 0.8143, 0.4186], ["O", "2i", 0.1048, 0.224, 0.2768], ["O", "2i", 0.1231, 0.8373, 0.1328], ["O", "2i", 0.1491, 0.5156, 0.8334], ["O", "2i", 0.2474, 0.1871, 0.76], ["O", "2i", 0.3459, 0.3124, 0.0717], ["O", "2i", 0.3457, 0.903, 0.8902], ["O", "2i", 0.3458, 0.6187, 0.3113], ["O", "2i", 0.4437, 0.9619, 0.6252], ["O", "2i", 0.4598, 0.6098, 0.6338]], "relaxed_in": "r²SCAN", "starting_structure": "a guess, made by putting other elements into another crystal's structure, and relaxing or resizing it with learned potentials"}, "values": {"mean_charges_e": {"Na": 0.9, "Bi": 2.06, "As": 2.8, "O": -1.22}, "charges_of_unlike_sites_e": {"Bi1": 2.04, "Bi2": 2.04, "Bi3": 2.11, "O1": -1.23, "O2": -1.23, "O3": -1.23, "O4": -1.22, "O5": -1.22, "O6": -1.25, "O7": -1.2, "O8": -1.21, "O9": -1.19, "O10": -1.25}, "mean_basin_volumes_Å3": {"Na": 8.5, "Bi": 18.3, "As": 7.7, "O": 14.7}}, "ground_state": {"method": "r²SCAN", "program": "our DFT code", "energy_above_hull_meV_per_atom": 12, "magnetic_order": "ferromagnetic", "kind_of_order_is_decided_in_this_method": false}, "notes_on_the_results": {"notes": ["The remaining notes are on the crystal's structure and ground state.", "The magnetic order is undecided, since the lowest states are too close to rank with confidence.", "The ground state's Fermi level lies less than 0.1 eV below a gap of about 3.8 eV, with 1 hole between them for every 31 atoms. A functional without exact exchange, or a high symmetry, can spread out a carrier that the real crystal traps."]}, "run_times": {"this_property": ["Our DFT code, r²SCAN single point with Bader charges (31 atoms, 210 k-points, spin-polarised): 4.7 min on 16 vCPUs (Intel Xeon)."]}}